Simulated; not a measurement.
{"series": "Adsorption of C2H4 on layered materials", "what_changes": "the material", "about": "These values are gathered from the members' own records, and the series may have further members that aren't given here. A pair of members is compared in the methods that have both. The methods disagree on it if two put it in opposite orders, each by more than any stated margin, and it's otherwise too close to tell if one is within that margin. Signs are counted likewise. A percentage is null where the mean size is within the margin. Agreement between methods doesn't show that they're right.", "quantities": [{"quantity": "adsorption energy, in eV", "methods_and_checks": ["Plane-wave PAW DFT, with one adsorbate in a periodic slab's cell. A learned potential proposed the poses, r²SCAN+rVV10 relaxed the best, and the other functionals took its lowest structure, which they relaxed again on metals and left as it was elsewhere, so another form may be lower in them. Each value is for the lowest structure found in which the adsorbate stays whole, counted from the clean slab and the free adsorbate, and is negative for binding. A member that reacted in every start, or in effect in its lowest structure, is missing. Reactions weren't searched for and no barrier was calculated, so a member with no remark on a lower product may be only metastable too. Members can also differ in their cell, as each one's coverage shows, and unlike surfaces in their slab's thickness and in how fully they're ended."], "members": [{"member": "a free sheet of graphene", "note": "0.8 per nm²; no bond to the surface", "r²SCAN+rVV10": -0.2, "rev-vdW-DF2": -0.19, "RPBE-D3": -0.19}, {"member": "a free monolayer of h-BN", "note": "0.7 per nm²; no bond to the surface; its class is unchecked against measurements", "r²SCAN+rVV10": -0.19, "rev-vdW-DF2": -0.18, "RPBE-D3": -0.18, "HSE06-D3": -0.21, "ωB97M-V": -0.22}, {"member": "a free monolayer of MoS₂", "note": "0.7 per nm²; no bond to the surface; its class is unchecked against measurements", "r²SCAN+rVV10": -0.19, "rev-vdW-DF2": -0.19, "RPBE-D3": -0.22, "HSE06-D3": -0.28, "ωB97M-V": -0.23}, {"member": "a free monolayer of WS₂", "note": "0.7 per nm²; no bond to the surface; its class is unchecked against measurements", "r²SCAN+rVV10": -0.19, "rev-vdW-DF2": -0.19, "RPBE-D3": -0.23, "HSE06-D3": -0.29, "ωB97M-V": -0.23}, {"member": "a free monolayer of WSe₂", "note": "0.7 per nm²; no bond to the surface; its class is unchecked against measurements", "r²SCAN+rVV10": -0.19, "rev-vdW-DF2": -0.18, "RPBE-D3": -0.24, "HSE06-D3": -0.3, "ωB97M-V": -0.23}], "agreement": {"margin": 0.05, "all methods": {"on_each_member's_sign": {"agree": 5, "disagree": 0}, "on_each_pair's_order": {"agree": 0, "disagree": 0, "too_close_to_tell": 10}}, "rev-vdW-DF2 against r²SCAN+rVV10": {"on_each_member's_sign": {"agree": 5, "disagree": 0}, "on_each_pair's_order": {"agree": 0, "disagree": 0, "too_close_to_tell": 10}, "mean_difference": 0.006, "mean_absolute_difference_as_percent_of_the_mean_size": 3.1, "mean_absolute_difference_in_changes_between_members_as_percent_of_their_mean_size": null}, "RPBE-D3 against r²SCAN+rVV10": {"on_each_member's_sign": {"agree": 5, "disagree": 0}, "on_each_pair's_order": {"agree": 0, "disagree": 0, "too_close_to_tell": 10}, "mean_difference": -0.02, "mean_absolute_difference_as_percent_of_the_mean_size": 14.6, "mean_absolute_difference_in_changes_between_members_as_percent_of_their_mean_size": null}, "HSE06-D3 against r²SCAN+rVV10": {"on_each_member's_sign": {"agree": 4, "disagree": 0}, "on_each_pair's_order": {"agree": 0, "disagree": 0, "too_close_to_tell": 6}, "mean_difference": -0.08, "mean_absolute_difference_as_percent_of_the_mean_size": 42.1, "mean_absolute_difference_in_changes_between_members_as_percent_of_their_mean_size": null}, "ωB97M-V against r²SCAN+rVV10": {"on_each_member's_sign": {"agree": 4, "disagree": 0}, "on_each_pair's_order": {"agree": 0, "disagree": 0, "too_close_to_tell": 6}, "mean_difference": -0.0375, "mean_absolute_difference_as_percent_of_the_mean_size": 19.7, "mean_absolute_difference_in_changes_between_members_as_percent_of_their_mean_size": null}}}]}